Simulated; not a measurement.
{"formula": "Na3TlAt4", "space_group": "Cmmm", "property": "orbital make-up of the electronic states", "method": {"name": "r²SCAN+rVV10, with Löwdin's projections of the states", "program": "our DFT code", "known_error": "In our tests on 61 crystals, our DFT code and VASP agreed within 0.05 eV on a centre and 1 point on a share nine times in ten, but another choice of orbitals often changes a share by 10 to 60% of itself, and typically moves a centre by 0.1 eV, or by 0.3 for an early metal's d and 0.7 for a metal's p."}, "notes": ["Our DFT code projects the states on free atoms' orbitals, made orthogonal by Löwdin's method, and our own script averages over energy, so counts and shares are approximate.", "A shell's centre is the mean energy of the middle 80% of its filled states, over all its element's atoms, and its marks are the means around their 10% and 90% points. Its count includes its share of the bonds, so a formally empty shell has one too.", "Energies are from the valence-band top, and states are counted down to −17 eV. A shell may have gaps between its marks, so its centre is a mean and needn't be a level. Weight in a distant band can pull a mark far out, and the centre too.", "The shares of the highest filled and the lowest empty state are means over any states that are degenerate with them. Those within 0.3 eV can differ, since a flatter band nearby can outweigh that state.", "These states are calculated without spin–orbit coupling, which would split At 6p and Tl 6p.", "The remaining notes are on the crystal's structure and ground state.", "Nearly all the compounds of At from which the hull is built are copies of like elements' compounds, so a missing competing phase is likelier than usual.", "Spin–orbit coupling, left out unless a result names it, is strong in At. In our r²SCAN tests it raised four astatides' formation energies by 0.2 eV per At atom, lowered KAtF₄'s by as much, and narrowed the astatides' gaps by up to 0.9 eV.", "The gap in r²SCAN+rVV10 is typically 20 to 30% too narrow, by our tests.", "With spin–orbit coupling a gap in r²SCAN+rVV10 is usually too narrow, so it needn't be nearer the real one than the gap without."], "caution": "Some of these results are doubtful; see the notes after them.", "values": {"filled_shells": {"Tl 6s": {"electrons_per_atom": 2.0, "centre_eV": -4.15, "lower_mark_eV": -5.0, "upper_mark_eV": -0.3}, "Tl 6p": {"electrons_per_atom": 1.1, "centre_eV": -3.11, "lower_mark_eV": -13.6, "upper_mark_eV": -1.2}, "At 6p": {"electrons_per_atom": 5.5, "centre_eV": -1.49, "lower_mark_eV": -2.5, "upper_mark_eV": -0.7}}, "shares_within_0.3_eV_of_the_valence_band_top_percent": {"At 6p": 76, "Tl 6s": 22, "the rest": 2}, "shares_within_0.3_eV_of_the_conduction_band_bottom_percent": {"Tl 6p": 44, "At 6p": 8, "Tl 6s": 1, "the rest": 48}, "shares_of_the_highest_filled_state_percent": {"At 6p": 76, "Tl 6s": 23, "the rest": 1}, "shares_of_the_lowest_empty_state_percent": {"Tl 6s": 3, "At 6p": 1, "the rest": 96}}, "structure": {"cell": {"a": 9.578, "b": 13.475, "c": 4.729}, "sites": [["Na", "2a", 0, 0, 0], ["Na", "4f", 0.25, 0.25, 0.5], ["Tl", "2b", 0.5, 0, 0], ["At", "4h", 0.2338, 0, 0.5], ["At", "4i", 0, 0.2423, 0]], "relaxed_in": "r²SCAN+rVV10", "starting_structure": "a guess, made by putting other elements into another crystal's structure, with its cell estimated from like compounds, by learned potentials and a fit to DFT's volumes"}, "ground_state": {"method": "r²SCAN+rVV10", "program": "our DFT code", "energy_above_hull_meV_per_atom": 16, "magnetic_order": "none"}, "notes_on_the_results": {"notes": ["The rest of the states lies in shells that aren't named, such as most elements' outer s, or in no orbital, as between the atoms. At the conduction-band bottom it is so large that the named shells are a poor description. Most metals' empty p shells aren't projected on, so their neighbours' counts and shares take in part of that weight."]}, "run_times": {"this_property": ["Our DFT code, r²SCAN+rVV10 single point with density of states (8 atoms, 96 k-points, 588-point k-mesh for the density of states): 22 s on 16 vCPUs (Intel Xeon)."]}}